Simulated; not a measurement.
{"property": "local vibrational modes of a defect", "host": "cubic BN", "formula": "BN", "defect": "C on a site of B paired with a vacancy of B", "symbol": "C_B–v_B", "charge": "+1", "space_group_of_the_host": "F-43m", "series": ["Local modes of C on a site of B paired with another defect, in cubic BN", "Local modes of C_B–v_B in cubic BN, by charge", "Local modes of C_B–v_B(+1) across hosts"], "method": "Every value is calculated by DFT, and not measured, in the plane-wave PAW program VASP 6.6.1, and is in the meta-GGA r²SCAN unless it's under another method's name. The cell has 96 sites, on the lattice of r²SCAN in our DFT code, with one mean-value k-point, a cutoff of 500 eV and the PAW files B_GW, C_GW_new and N_GW_new. Its charge has a uniform background, and its forces no correction for that. Each run began with a rough one in PBEsol, from neutral atoms, whose mismatch in charge can set off a BRMIX warning there. The form and spin that it starts from were the lowest at this charge in HSE06, in a search of many sites, shapes and spins in our DFT code, on an earlier build, in which this charge is stable for some Fermi levels. That leaves out states whose carrier spreads into the host's bands. Such a search misses a lower form in about 4% of cases. r²SCAN relaxed that start, and moved the light atom (C#1) by ±0.02 Å along three axes. The other force constants began as the perfect supercell's in r²SCAN, with guessed springs for new bonds. Those that a local mode needs were then calculated, by further moves along it, until at least 95% of it lay along calculated moves. That analysis is by our own code. To compare methods, the screened hybrid HSE06 and the GGAs PBEsol and RPBE were each set to relax the defect in that cell, and to move one light atom there along its stiffest axis. All keep that one lattice. Each method's own would change its values. There is no dispersion term, spin–orbit coupling, temperature or zero-point expansion of the lattice.", "lab_check": "For modes of heavier atoms, r²SCAN passed a check against 45 measured lines in semiconductors, with none in an oxide. It found no mode for one. Its harmonic values of the rest were 2.0% off on average and 9% at worst, and its changes between defects in one host were 8% off, with the right sign in 269 of the 270 that were over 3%. HSE06 was about 2% off, and PBEsol and RPBE 3 to 4% too low. Over both H and heavier atoms, 45 isotope shifts were 4.6% off. Most of the measured lines were read in abstracts, reviews and tables, and no mode in a gap of the host's bands was among them.", "known_error": "In 95 defects in oxides, nitrides and other crystals with wide gaps, a cell of about twice this size changed local modes by 0.5% on average and 2.6% at most, but for one that relaxed otherwise. A 2×2×2 k-mesh changed those of about 120 defects by 0.2% on average and 3% at most. Harder PAW files at 950 eV changed 115 defects' modes by 0.5% on average and 7% at most. Moving every atom changed three defects' by at most 0.2%. A mode near a band's edge can count as local in one cell and not in another, and one can be missed if it's weakly localised, above all in a gap, or if it lies mostly on a displaced neighbour. Under 1,000 cm⁻¹ HSE06's values, which come from its forces, are now and then rough. ", "definitions": "A local mode here lies outside the perfect crystal's phonon bands (over 1% above their top, or in a gap and 2.5% clear of them), and has at least 30% of its kinetic energy on the light atoms and their neighbours. The defect's other atoms may have modes of their own, which are given apart, and only where they were calculated and lie over 2% above the bands. The point group is that of the atoms within about 3 Å of the defect, to 0.05 Å. Modes that it makes degenerate are given as one, at their mean, since the cell's shape and its k-points can split them, and can lower the point group too. Wavenumbers are harmonic unless they're called anharmonic, and are for each element's commonest isotope. Whether a mode shows in infrared absorption or Raman scattering isn't calculated. A light atom's force constants and own wavenumbers are with every other atom held, along its three principal axes, and aren't lines of a spectrum. Its quartiles are those of the wavenumbers among which its kinetic energy along that axis is shared once all atoms move. Inside the host's bands these are rough, since they rest mostly on the perfect crystal's force constants, and are no sharp lines. A small v is a vacancy.", "structure_in_r²SCAN": {"shape": "One C lies on a 4-fold site of B, with 4 N at 1.45 to 1.52 Å. A 4-fold site of B is empty, 2.54 Å from the C.", "point_group": "Cs", "atoms_Å": {"C#1": "0.000 0.000 0.000", "N#2": "0.902 -0.807 -0.807", "N#3": "-0.878 0.875 -0.863", "N#4": "-0.878 -0.864 0.875", "N#5": "0.861 0.890 0.889", "N#6": "-0.991 -2.784 -0.813", "N#7": "0.982 -2.795 -2.798", "N#8": "-0.991 -0.810 -2.786"}, "largest_force_left_eV/Å": 0.006}, "electrons_in_r²SCAN": {"net_spin_μB": 3, "moments_in_the_atoms'_spheres_μB": {"N#2": 0.35, "N#6": 0.51, "N#7": 0.56, "N#8": 0.51}, "least_gap_within_one_spin_at_the_k_point_eV": 1.21, "energies_of_other_net_spins_above_it_unrelaxed_eV": {"1 μB": 0.09, "5 μB": 5.88}}, "top_of_the_host's_phonon_bands_in_r²SCAN": "1312 cm⁻¹, from the force constants of a perfect cell of 216 sites. Those lack the long-range field of the longest longitudinal optical waves, which may lie higher, or in a gap. Without that field a gap among the optical bands can also close, and a mode in it then isn't listed.", "local_modes": "In r²SCAN none was found about C#1, whose motion is shared among the host's own modes, or only weakly localised.", "light_atoms_in_r²SCAN": [{"atom": "C#1", "neighbours_Å": {"N#2": 1.454, "N#3": 1.511, "N#4": 1.511, "N#5": 1.524}, "principal_axes": [{"axis": "0.80 -0.37 -0.47", "force_constant_eV/Å²": 40.3, "own_wavenumber_cm⁻¹": 956, "quartiles_cm⁻¹": [700, 1020, 1090]}, {"axis": "0.06 -0.73 0.68", "force_constant_eV/Å²": 39.7, "own_wavenumber_cm⁻¹": 948, "quartiles_cm⁻¹": [720, 960, 1130]}, {"axis": "0.59 0.57 0.57", "force_constant_eV/Å²": 34.1, "own_wavenumber_cm⁻¹": 879, "quartiles_cm⁻¹": [690, 900, 990]}]}], "own_wavenumber_of_C#1_along_its_stiffest_axis": {"by_method_cm⁻¹": {"r²SCAN": 956, "HSE06": 980, "PBEsol": 954, "RPBE": 949}, "methods'_range_as_%_of_their_mean": 3.2}, "bonds_by_method_Å": {"mean from C#1 to N#2, N#3 and N#4": {"r²SCAN": 1.492, "HSE06": 1.49, "PBEsol": 1.49, "RPBE": 1.493}}, "host_crystal": {"primitive_cell_Å": ["1.8049 -1.8049 0.0000", "-1.8049 0.0000 -1.8049", "1.8049 1.8049 0.0000"], "supercell_matrices": {"96 sites": [[2, -2, 0], [4, 3, 3], [-2, 1, 3]]}}, "run_times": ["r²SCAN relaxation, force constants and local modes, in VASP, in the small cell (95 atoms): 560 s on 16 vCPUs (AMD EPYC).", "HSE06 relaxation and displacements, in VASP, in the small cell (95 atoms): 814 s on 32 vCPUs (Intel Xeon).", "PBEsol relaxation and displacements, in VASP, in the small cell (95 atoms): 400 s on 16 vCPUs (AMD EPYC).", "RPBE relaxation and displacements, in VASP, in the small cell (95 atoms): 386 s on 16 vCPUs (AMD EPYC).", "r²SCAN single point at another spin, in VASP, in the small cell, 2 runs (95 atoms): 94 to 113 s each on 16 vCPUs (AMD EPYC, Intel Xeon)."]}